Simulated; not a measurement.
{"formula": "Sr4RhTi3O12", "space_group": "C2/m", "property": "plasma frequency and Fermi velocity", "method": {"name": "r²SCAN", "program": "The DFT code and BoltzTraP2 26.3.1", "known_error": "In our tests on 28 metals, its plasma frequencies missed the measured ones by 13% in the median and were mostly too high, most of all in the magnets Fe and FeSn, at 1.7 and 2.6 times the measured."}, "notes": ["BoltzTraP2 interpolated the bands from 1156 irreducible k-points. The sums over the Fermi surface are at 300 K, without spin–orbit coupling. The plasma frequency is Drude's, unscreened. All electrons are taken to have one mean free path λ, which isn't calculated. Correlations that make electrons heavier are left out.", "These are the figures of the magnetic order that is given, and can change much with that order.", "The remaining notes are on the crystal's structure and ground state.", "Without a U, r²SCAN can turn an insulating oxide or halide with moments into a metal.", "r²SCAN can give a metal moments that are too large, or that the real one lacks, and can choose the wrong order."], "caution": "The crystal's structure or ground state is in some doubt; see the notes after the results.", "values": {"plasma_frequency_eV": 1.12, "rms_fermi_velocity_1e5_m_per_s": 1.33, "resistivity_times_mean_free_path_1e-16_ohm_m2": 64.3, "lowest_plasma_frequency_eV": 0.89, "highest_plasma_frequency_eV": 1.34, "resistivity_times_mean_free_path_along_best_axis_1e-16_ohm_m2": 43.3, "resistivity_times_mean_free_path_along_worst_axis_1e-16_ohm_m2": 94.4, "spin_polarisation_of_current_percent": -100}, "structure": {"cell": {"a": 7.782, "b": 7.837, "c": 7.823, "beta": 90.02}, "sites": [["Sr", "8j", 0.2497, 0.2501, 0.2517], ["Rh", "2a", 0, 0, 0], ["Ti", "2b", 0, 0.5, 0], ["Ti", "2c", 0, 0, 0.5], ["Ti", "2d", 0, 0.5, 0.5], ["O", "4g", 0, 0.2528, 0], ["O", "4h", 0, 0.2508, 0.5], ["O", "4i", 0.0211, 0, 0.7463], ["O", "4i", 0.2502, 0, 0.4803], ["O", "4i", 0.2507, 0, 0.0209], ["O", "4i", 0.4804, 0, 0.7498]], "relaxed_in": "r²SCAN", "starting_structure": "a guess, made by putting other elements into another crystal's structure, and relaxing or resizing it with learned potentials"}, "ground_state": {"method": "r²SCAN", "program": "dft", "energy_above_hull_meV_per_atom": 3, "magnetic_order": "ferromagnetic"}, "notes_on_the_results": {"notes": ["The plasma frequency is 1.34 eV along a, 1.07 along b and 0.89 along c, with a root mean square of 1.12.", "The resistivity times λ is 43.3 × 10⁻¹⁶ Ω m² along a, 77.3 along c and 94.4 along b, with a harmonic mean of 64.3.", "The mean plasma frequency is 0.01 eV for the majority spin and 1.12 eV for the minority spin, which add in squares. In these sums the two spins have 0.00 and 0.32 states per eV and atom. With one relaxation time, the current's spin polarisation is 100%, in favour of the minority spin.", "The remaining notes are on the crystal's structure and ground state.", "The crystal's relaxation began in space group P-1 with 20 atoms in the primitive cell, and ended within 0.03 Å of the higher symmetry of space group C2/m.", "The ground state's Fermi level lies about 0.6 eV below a gap of about 1.0 eV, with 1 hole between them for every 20 atoms.", "The ground state leaves out spin–orbit coupling, which is strong on Rh, and can change or remove the moments, and with them the order and any gap."]}, "run_times": {"this_property": ["r²SCAN single point with band energies, 6 runs (20 atoms, 432 k-points, spin-polarised): from 78 s (bands at 148 k-points) to 2.1 min (bands at 578 k-points) on 16 vCPUs (AMD EPYC), summing to 9.8 min.", "BoltzTraP2, band interpolation and Boltzmann transport, 3 runs (20 atoms, 6 bands): from 2 s (148 irreducible k-points) to 6 s (1,156 irreducible k-points) on 4 vCPUs (Intel Xeon), summing to 11 s.", "Together these used 2.6 vCPU-hours."]}}